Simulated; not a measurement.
{"formula": "K4RhSbCl12", "space_group": "P4/mmm", "property": "orbital make-up of the electronic states", "method": {"name": "r²SCAN+rVV10, with Löwdin's projections of the states", "program": "our DFT code", "known_error": "In our tests on 61 crystals, our DFT code and VASP agreed within 0.05 eV on a centre and 1 point on a share nine times in ten, but another choice of orbitals often changes a share by 10 to 60% of itself, and typically moves a centre by 0.1 eV, or by 0.3 for an early metal's d and 0.7 for a metal's p."}, "notes": ["Our DFT code projects the states on free atoms' orbitals, made orthogonal by Löwdin's method, and our own script averages over energy, so counts and shares are approximate.", "A shell's centre is the mean energy of the middle 80% of its filled states, over all its element's atoms, and its marks are the means around their 10% and 90% points. Its count includes its share of the bonds, so a formally empty shell has one too.", "Energies are from the valence-band top, and states are counted down to −12 eV, or −17 for K 3p, Sb 5s, Sb 5p and Cl 3p. A shell may have gaps between its marks, so its centre is a mean and needn't be a level. Weight in a distant band can pull a mark far out, and the centre too.", "The shares of the highest filled and the lowest empty state are means over any states that are degenerate with them. Those within 0.3 eV can differ, since a flatter band nearby can outweigh that state.", "The rest of the states lies in shells that aren't named, such as most elements' outer s, or in no orbital, as between the atoms. Most metals' empty p shells aren't projected on, so their neighbours' counts and shares take in part of that weight.", "These states are calculated without spin–orbit coupling, which would split Sb 5p."], "caution": "The crystal's structure or ground state is in some doubt; see the notes after the results.", "values": {"filled_shells": {"K 3p": {"electrons_per_atom": 6.0, "centre_eV": -12.78, "lower_mark_eV": -12.8, "upper_mark_eV": -12.7}, "Rh 4d": {"electrons_per_atom": 7.6, "centre_eV": -1.98, "lower_mark_eV": -4.3, "upper_mark_eV": -0.2}, "Sb 5s": {"electrons_per_atom": 0.9, "centre_eV": -10.0, "lower_mark_eV": -10.1, "upper_mark_eV": -9.8}, "Sb 5p": {"electrons_per_atom": 2.2, "centre_eV": null, "lower_mark_eV": null, "upper_mark_eV": -5.9}, "Cl 3p": {"electrons_per_atom": 5.5, "centre_eV": -3.01, "lower_mark_eV": -5.0, "upper_mark_eV": -1.4}}, "shares_within_0.3_eV_of_the_valence_band_top_percent": {"Rh 4d": 64, "Cl 3p": 34, "the rest": 2}, "shares_within_0.3_eV_of_the_conduction_band_bottom_percent": {"Cl 3p": 62, "Sb 5s": 33, "Rh 4d": 1, "the rest": 4}, "shares_of_the_highest_filled_state_percent": {"Rh 4d": 61, "Cl 3p": 39, "the rest": 1}, "shares_of_the_lowest_empty_state_percent": {"Cl 3p": 60, "Sb 5s": 33, "Rh 4d": 1, "the rest": 6}}, "structure": {"cell": {"a": 6.865, "c": 9.885}, "sites": [["K", "4i", 0, 0.5, 0.2132], ["Rh", "1a", 0, 0, 0], ["Sb", "1d", 0.5, 0.5, 0.5], ["Cl", "2g", 0, 0, 0.2382], ["Cl", "2h", 0.5, 0.5, 0.2576], ["Cl", "4j", 0.2419, 0.2419, 0], ["Cl", "4k", 0.2545, 0.2545, 0.5]], "relaxed_in": "r²SCAN+rVV10", "starting_structure": "a guess, made by putting other elements into another crystal's structure, and relaxing or resizing it with learned potentials"}, "ground_state": {"method": "r²SCAN+rVV10", "program": "our DFT code", "energy_above_hull_meV_per_atom": 0, "magnetic_order": "none"}, "notes_on_the_results": {"notes": ["Part of Sb 5p lies far down, among the s bands, which pull its lower mark down to −16.3 eV, and can pull its centre too, which comes out at −9.13 eV, so neither is given as a value.", "The highest energy at which K 3p holds most of the states is −12.65 eV, and the next band begins 2.50 eV above that.", "The remaining notes are on the crystal's structure and ground state.", "In r²SCAN+rVV10, a gap as narrow as this crystal's is often half the real one, or less."]}, "run_times": {"this_property": ["Our DFT code, r²SCAN+rVV10 single point with density of states (18 atoms, 75 k-points, 384-point k-mesh for the density of states): 26 s on 16 vCPUs (AMD EPYC)."]}}